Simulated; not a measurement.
{"material": "Cmc2₁ Si₂N₂O(110) on P-3m1 SrMg₂N₂(10-11)", "family": "junctions of semiconductors and insulators", "design": {"substrate": "SrMg2N2", "film": "Si2N2O", "fit": 1}, "method": "One abrupt interface between two stoichiometric slabs in vacuum, at 0 K, with the film strained to the substrate. Each crystal was relaxed beforehand in r²SCAN+rVV10 in VASP. The learned potential PET-MAD ranked its faces and endings, and with D3 chose the arrangement, and but for a ferromagnet set the film's thinning and inner displacements and each slab's far face, which DFT holds as they are. r²SCAN+rVV10 in our DFT code (PAW, 480 eV, dipole correction) relaxed up to 6 Å on each side of the interface, and the same atoms of each slab alone, for up to three pairs of endings. The values are those of the pair with the highest work of separation less what its two cuts cost in the potential. Band edges are those of the unstrained bulk crystals in HSE06, plus any spin–orbit shift from r²SCAN in VASP, lined up by the atoms' potentials in each slab's middle, and followed to the interface along any field there.", "check_against_measurements": {"summary": "The valence offsets were compared with published measurements on 103 pairs, whatever face was measured, and the conduction offsets on 40, many of them derived from measured gaps. They were 0.91 and 0.93 eV off (root mean square). Half of the valence offsets were within 0.38 eV, but 19 missed by over 1 eV, and the worst by 3.9 eV. Sorted afterwards, those with a face that is said to be made neutral by a partly filled plane, or with a warning of a field, did no better than predicting no change, and those with a gap of over 6 eV were about 1.2 eV off. The work and the dipole are unchecked. About a fifth of the library was added after this comparison: most of its magnets, ordered alloys and semimetals, every crystal of over 24 atoms, and those with Pr, Nd or a noble gas.", "properties": {"valence offset": {"bar": "missed, with a mean error in a change of 0.92 eV, against a bar of 0.35 and 1.76 for predicting no change", "least_change_taken_as_resolved": "0.95 eV"}, "conduction offset": {"bar": "missed, with a mean error in a change of 0.70 eV, against a bar of 0.35 and 1.42 for predicting no change", "least_change_taken_as_resolved": "0.95 eV"}}}, "warnings": ["Nothing tests whether the two crystals would react, or whether this interface could be grown. Other faces, endings or oxygen contents can give very different values."], "substrate": {"formula": "SrMg2N2", "space_group": "P-3m1", "lattice_lengths_A": [3.603, 3.603, 6.334], "face": "(10-11)", "cells_in_the_ending": 1, "outer_planes_before_relaxing": "Mg, SrN₂ at 0.8 Å, Mg at 1.7 Å, Mg at 2.8 Å", "hse06_gap_eV": 2.95, "spin_orbit_coupling_included": true, "bare_ionisation_energy_eV": 3.59, "bare_electron_affinity_eV": 0.64}, "film": {"formula": "Si2N2O", "space_group": "Cmc2_1", "lattice_lengths_A": [8.874, 5.489, 4.849], "face": "(110)", "cells_in_the_ending": 1, "outer_planes_before_relaxing": "SiN, O at 0.6 Å, N at 1.2 Å, Si₂ at 1.6 Å", "hse06_gap_eV": 6.65, "spin_orbit_coupling_included": false, "bare_ionisation_energy_eV": 7.86, "bare_electron_affinity_eV": 1.21}, "fit": "3 cells of Si₂N₂O(110) on 3 of SrMg₂N₂(10-11), with [1-1-2] along [2-1-1-3], in 76.3 Å² and 225 atoms; the film is strained by +2.5% and −1.9% in the plane and −0.4% along its normal", "values": {"valence_offset_eV": -0.84, "conduction_offset_eV": 2.87, "work_of_separation_J_per_m2": 2.09, "shortest_distance_across_A": 1.75, "interface_dipole_eV": 3.43, "alignment": "straddling (type I), with the lower conduction edge in SrMg₂N₂ and the higher valence edge in SrMg₂N₂"}, "standard_errors": {}, "definitions": {"valence_offset_eV": "The film's valence edge less the substrate's.", "conduction_offset_eV": "The film's conduction edge less the substrate's.", "work_of_separation_J_per_m2": "The energy to part the interface into two relaxed slabs, with the film still strained.", "shortest_distance_across_A": "The shortest distance between an atom of the substrate and one of the film.", "interface_dipole_eV": "How far joining raises the film's levels against the substrate's, from where a common vacuum level puts them."}, "search": ["the learned potential PET-MAD, with D3's dispersion, relaxed 32 placings, and has a work of separation of 2.10 J/m² for this one", "SrMg₂N₂ ends, before relaxing and in one cell of its face, in Mg, SrN₂ at 0.8 Å, Mg at 1.7 Å, Mg at 2.8 Å", "Si₂N₂O ends, before relaxing and in one cell of its face, in SiN, O at 0.6 Å, N at 1.2 Å, Si₂ at 1.6 Å"], "other_endings": [], "bonding": "shortest distance across 1.75 Å (Si–N, the film's atom first); contacts within 1.17 times their covalent radii and 0.7 Å of both atoms' shortest: Si–N 3.9 per nm² at 1.75–1.78 Å, N–Mg 3.9 per nm² at 1.92–2.33 Å, O–Mg 1.3 per nm² at 2.06 Å, N–Sr 2.6 per nm² at 2.40–2.99 Å, Si–Mg 1.3 per nm² at 2.42 Å, O–Sr 2.6 per nm² at 2.60–2.67 Å", "structure": {"cell_A": [[1.801, 7.061, 0.0], [-10.808, 0.0, 0.0], [0.0, 0.0, 50.4]], "symbols": "Mg N Sr N Mg Mg N Sr N Mg Mg N Sr N Mg Mg N Sr N Mg Mg N Sr N Mg Mg N Sr N Mg Mg N Sr N Mg Mg N Sr N Mg Mg N Sr N Mg Mg N Sr N Mg Mg N Sr N Mg Mg N Sr N Mg Mg N Sr N Mg Mg N Sr N Mg Mg N Sr N Mg Mg N Sr N Mg Mg N Sr N Mg Mg N Sr N Mg Mg N Sr N Mg Mg N Sr N Mg Mg N Sr N Mg N Si O N Si Si N O Si N N Si O N Si Si N O Si N N Si O N Si Si N O Si N N Si O N Si Si N O Si N N Si O N Si Si N O Si N N Si O N Si Si N O Si N N Si O N Si Si N O Si N N Si O N Si Si N O Si N N Si O N Si Si N O Si N N Si O N Si Si N O Si N N Si O N Si Si N O Si N N Si O N Si Si N O Si N", "substrate_atoms": 105, "positions_from_the_learned_potential_A": [[-7.21, 2.78, 6.83], [-5.41, 3.72, 7.34], [-7.2, 5.92, 7.29], [-7.21, 0.82, 7.74], [-5.41, 1.74, 8.42], [-5.4, 4.22, 9.42], [-7.21, 5.17, 10.11], [-7.21, 0.13, 10.3], [-5.4, 2.23, 10.48], [-7.21, 3.18, 11.12], [-7.21, 5.59, 12.25], [-5.4, 6.55, 12.94], [-5.4, 1.55, 13.08], [-7.21, 3.6, 13.23], [-5.4, 4.56, 13.92], [-5.4, 6.97, 15.05], [-5.4, 0.87, 15.74], [-7.21, 2.92, 15.88], [-5.4, 4.98, 16.03], [-7.21, 5.94, 16.71], [-5.4, 1.29, 17.85], [-7.21, 2.25, 18.53], [-5.4, 4.3, 18.68], [-7.21, 6.36, 18.83], [-7.21, 0.26, 19.51], [-7.18, 2.64, 20.67], [-5.49, 3.54, 21.53], [-7.2, 5.77, 21.36], [-7.22, 0.6, 21.63], [-5.45, 1.45, 22.47], [-5.46, 3.91, 23.59], [-7.38, 4.85, 24.65], [-5.49, 6.75, 24.32], [-5.71, 1.5, 24.8], [-7.51, 2.65, 25.36], [-3.61, 2.78, 6.83], [-1.8, 3.72, 7.34], [-3.6, 5.92, 7.29], [-3.6, 0.82, 7.74], [-1.8, 1.74, 8.42], [-1.8, 4.22, 9.42], [-3.6, 5.17, 10.11], [-3.6, 0.13, 10.3], [-1.8, 2.23, 10.48], [-3.6, 3.18, 11.12], [-3.6, 5.59, 12.25], [-1.8, 6.55, 12.94], [-1.8, 1.55, 13.08], [-3.6, 3.6, 13.23], [-1.8, 4.56, 13.92], [-1.8, 6.97, 15.05], [-1.8, 0.87, 15.74], [-3.6, 2.92, 15.88], [-1.8, 4.98, 16.03], [-3.6, 5.94, 16.71], [-1.8, 1.29, 17.85], [-3.6, 2.25, 18.53], [-1.8, 4.3, 18.68], [-3.6, 6.36, 18.83], [-3.6, 0.26, 19.51], [-3.69, 2.64, 20.73], [-1.81, 3.54, 21.34], [-3.59, 5.62, 21.55], [-3.62, 0.68, 21.69], [-1.79, 1.57, 22.15], [-1.76, 4.06, 23.4], [-3.67, 4.84, 24.0], [-1.58, 6.79, 24.75], [-1.51, 2.63, 24.92], [-3.41, 3.41, 25.43], [-0.0, 2.78, 6.83], [-9.01, 3.72, 7.34], [0.0, 5.92, 7.29], [-0.0, 0.82, 7.74], [-9.01, 1.74, 8.42], [-9.01, 4.22, 9.42], [-0.0, 5.17, 10.11], [-0.0, 0.13, 10.3], [-9.01, 2.23, 10.48], [-0.0, 3.18, 11.12], [-0.0, 5.59, 12.25], [-9.01, 6.55, 12.94], [-9.01, 1.55, 13.08], [-0.0, 3.6, 13.23], [-9.01, 4.56, 13.92], [-9.01, 6.97, 15.05], [-9.01, 0.87, 15.74], [0.0, 2.92, 15.88], [-9.01, 4.98, 16.03], [0.0, 5.94, 16.71], [-9.01, 1.29, 17.85], [0.0, 2.25, 18.53], [-9.01, 4.3, 18.68], [-0.0, 6.36, 18.83], [0.0, 0.26, 19.51], [0.04, 2.69, 20.63], [-8.93, 3.67, 21.23], [0.02, 5.71, 21.46], [0.02, 0.71, 21.59], [-9.01, 1.62, 22.3], [-8.8, 4.13, 23.26], [0.12, 5.26, 23.8], [-0.0, 0.35, 24.75], [-9.06, 2.18, 24.21], [0.4, 3.57, 24.86], [-9.02, 6.16, 43.57], [0.3, 5.76, 43.13], [-0.88, 6.83, 43.0], [0.04, 4.28, 42.41], [-1.54, 3.65, 42.16], [-2.82, 0.99, 41.88], [-8.06, 4.34, 41.59], [-8.8, 6.93, 40.95], [-2.68, 6.06, 40.48], [-3.22, 0.17, 40.41], [-1.01, 1.15, 38.94], [-2.65, 0.67, 38.87], [0.67, 4.27, 38.33], [-0.97, 6.38, 37.8], [-2.53, 5.77, 37.46], [0.36, 5.44, 37.24], [-9.11, 6.48, 36.92], [-0.87, 2.01, 36.36], [-1.33, 3.48, 35.83], [-0.08, 4.65, 35.77], [-8.67, 5.59, 34.29], [0.49, 5.13, 34.22], [-0.41, 6.37, 33.68], [0.36, 3.78, 33.15], [-1.2, 3.16, 32.81], [-2.52, 0.48, 32.59], [-1.18, 1.52, 32.27], [-8.54, 6.46, 31.71], [-2.39, 5.59, 31.16], [-1.12, 6.73, 31.11], [-0.67, 0.53, 29.64], [-2.35, 0.2, 29.57], [-9.78, 4.01, 29.25], [-0.71, 6.0, 28.38], [-2.31, 5.45, 28.05], [0.65, 4.93, 27.92], [-8.82, 5.96, 27.36], [-0.81, 1.34, 27.12], [-1.12, 2.89, 26.61], [0.23, 3.85, 26.76], [-2.41, 3.81, 43.57], [-3.9, 3.41, 43.13], [-5.08, 4.48, 43.0], [-4.16, 1.92, 42.41], [-5.74, 1.29, 42.16], [-5.22, 5.7, 41.88], [-1.46, 1.98, 41.59], [-2.2, 4.57, 40.95], [-6.88, 3.7, 40.48], [-5.62, 4.88, 40.41], [-3.41, 5.85, 38.94], [-5.05, 5.38, 38.87], [-3.54, 1.92, 38.33], [-5.17, 4.03, 37.8], [-6.73, 3.42, 37.46], [-3.84, 3.09, 37.24], [-2.51, 4.12, 36.92], [-3.27, 6.71, 36.36], [-5.54, 1.12, 35.83], [-4.28, 2.29, 35.77], [-2.07, 3.24, 34.29], [-3.71, 2.78, 34.22], [-4.61, 4.02, 33.68], [-3.84, 1.42, 33.15], [-5.4, 0.81, 32.81], [-4.92, 5.19, 32.59], [-3.58, 6.22, 32.27], [-1.94, 4.11, 31.71], [-6.6, 3.23, 31.21], [-5.34, 4.4, 31.13], [-3.13, 5.45, 29.59], [-4.79, 4.99, 29.61], [-3.14, 1.61, 29.28], [-4.92, 3.63, 28.56], [-6.46, 2.97, 28.26], [-3.56, 2.65, 28.1], [-2.36, 3.77, 27.51], [-3.05, 6.42, 26.87], [-5.28, 1.03, 26.44], [-3.85, 1.84, 26.68], [-6.62, 1.45, 43.57], [-8.11, 1.06, 43.13], [-9.28, 2.13, 43.0], [-6.56, 6.63, 42.41], [-8.14, 6.0, 42.16], [-9.43, 3.34, 41.88], [-3.86, 6.69, 41.59], [-6.4, 2.22, 40.95], [-0.28, 1.35, 40.48], [-9.82, 2.52, 40.41], [-7.61, 3.5, 38.94], [-9.25, 3.02, 38.87], [-5.94, 6.62, 38.33], [-9.37, 1.68, 37.8], [-0.13, 1.06, 37.46], [-8.05, 0.74, 37.24], [-6.71, 1.77, 36.92], [-7.47, 4.36, 36.36], [-7.94, 5.83, 35.83], [-6.68, 7.0, 35.77], [-6.27, 0.89, 34.29], [-7.92, 0.42, 34.22], [-8.81, 1.67, 33.68], [-6.24, 6.13, 33.15], [-7.81, 5.52, 32.81], [-9.12, 2.84, 32.59], [-7.78, 3.87, 32.27], [-6.14, 1.76, 31.71], [0.01, 0.86, 31.19], [-9.56, 2.04, 31.12], [-7.35, 3.01, 29.69], [-9.02, 2.61, 29.59], [-5.67, 6.29, 29.18], [-9.15, 1.27, 28.46], [-10.65, 0.49, 28.15], [-7.78, 0.29, 27.97], [-6.48, 1.39, 27.62], [-7.22, 3.8, 27.05], [-7.42, 5.32, 26.36], [-6.31, 6.53, 26.57]], "relaxed_positions_A": [[-7.21, 2.78, 6.83], [-5.41, 3.72, 7.34], [-7.2, 5.92, 7.29], [-7.21, 0.82, 7.74], [-5.41, 1.74, 8.42], [-5.4, 4.22, 9.42], [-7.21, 5.17, 10.11], [-7.21, 0.13, 10.3], [-5.4, 2.23, 10.48], [-7.21, 3.18, 11.12], [-7.21, 5.59, 12.25], [-5.4, 6.55, 12.94], [-5.4, 1.55, 13.08], [-7.21, 3.6, 13.23], [-5.4, 4.56, 13.92], [-5.4, 6.97, 15.05], [-5.4, 0.87, 15.74], [-7.21, 2.92, 15.88], [-5.4, 4.98, 16.03], [-7.21, 5.94, 16.71], [-5.4, 1.29, 17.85], [-7.21, 2.25, 18.53], [-5.4, 4.3, 18.68], [-7.21, 6.36, 18.83], [-7.21, 0.26, 19.51], [-7.18, 2.64, 20.67], [-5.48, 3.53, 21.53], [-7.2, 5.77, 21.38], [-7.22, 0.6, 21.62], [-5.44, 1.44, 22.44], [-5.45, 3.87, 23.61], [-7.39, 4.86, 24.66], [-5.47, 6.73, 24.33], [-5.72, 1.5, 24.81], [-7.51, 2.65, 25.37], [-3.61, 2.78, 6.83], [-1.8, 3.72, 7.34], [-3.6, 5.92, 7.29], [-3.6, 0.82, 7.74], [-1.8, 1.74, 8.42], [-1.8, 4.22, 9.42], [-3.6, 5.17, 10.11], [-3.6, 0.13, 10.3], [-1.8, 2.23, 10.48], [-3.6, 3.18, 11.12], [-3.6, 5.59, 12.25], [-1.8, 6.55, 12.94], [-1.8, 1.55, 13.08], [-3.6, 3.6, 13.23], [-1.8, 4.56, 13.92], [-1.8, 6.97, 15.05], [-1.8, 0.87, 15.74], [-3.6, 2.92, 15.88], [-1.8, 4.98, 16.03], [-3.6, 5.94, 16.71], [-1.8, 1.29, 17.85], [-3.6, 2.25, 18.53], [-1.8, 4.3, 18.68], [-3.6, 6.36, 18.83], [-3.6, 0.26, 19.51], [-3.68, 2.64, 20.73], [-1.81, 3.54, 21.34], [-3.59, 5.61, 21.56], [-3.62, 0.67, 21.67], [-1.78, 1.55, 22.16], [-1.77, 4.06, 23.41], [-3.68, 4.83, 24.0], [-1.54, 6.8, 24.8], [-1.51, 2.64, 24.94], [-3.41, 3.43, 25.47], [-0.0, 2.78, 6.83], [-9.01, 3.72, 7.34], [0.0, 5.92, 7.29], [-0.0, 0.82, 7.74], [-9.01, 1.74, 8.42], [-9.01, 4.22, 9.42], [-0.0, 5.17, 10.11], [-0.0, 0.13, 10.3], [-9.01, 2.23, 10.48], [-0.0, 3.18, 11.12], [0.0, 5.59, 12.25], [-9.01, 6.55, 12.94], [-9.01, 1.55, 13.08], [0.0, 3.6, 13.23], [-9.01, 4.56, 13.92], [-9.01, 6.97, 15.05], [-9.01, 0.87, 15.74], [0.0, 2.92, 15.88], [-9.01, 4.98, 16.03], [0.0, 5.94, 16.71], [-9.01, 1.29, 17.85], [0.0, 2.25, 18.53], [-9.01, 4.3, 18.68], [0.0, 6.36, 18.83], [0.0, 0.26, 19.51], [0.04, 2.69, 20.63], [-8.93, 3.68, 21.23], [0.02, 5.71, 21.47], [0.03, 0.7, 21.58], [-9.01, 1.62, 22.3], [-8.81, 4.14, 23.27], [0.11, 5.26, 23.8], [0.03, 0.38, 24.79], [-9.06, 2.19, 24.21], [0.39, 3.58, 24.88], [-9.03, 6.16, 43.59], [0.29, 5.77, 43.16], [-0.89, 6.84, 43.03], [0.03, 4.28, 42.43], [-1.55, 3.65, 42.18], [-2.83, 0.99, 41.91], [-8.07, 4.34, 41.61], [-8.81, 6.93, 40.97], [-2.69, 6.06, 40.51], [-3.23, 0.17, 40.44], [-1.02, 1.15, 38.96], [-2.66, 0.67, 38.9], [0.65, 4.27, 38.35], [-0.98, 6.39, 37.82], [-2.54, 5.77, 37.49], [0.35, 5.45, 37.27], [-9.13, 6.48, 36.95], [-0.88, 2.01, 36.39], [-1.35, 3.48, 35.86], [-0.09, 4.65, 35.79], [-8.68, 5.6, 34.32], [0.48, 5.13, 34.25], [-0.42, 6.38, 33.7], [0.35, 3.78, 33.17], [-1.21, 3.17, 32.84], [-2.53, 0.49, 32.62], [-1.19, 1.52, 32.3], [-8.56, 6.47, 31.74], [-2.4, 5.59, 31.19], [-1.13, 6.74, 31.14], [-0.68, 0.54, 29.67], [-2.36, 0.22, 29.6], [-9.8, 4.02, 29.27], [-0.72, 6.01, 28.4], [-2.32, 5.46, 28.07], [0.64, 4.94, 27.94], [-8.83, 5.97, 27.38], [-0.8, 1.35, 27.13], [-1.13, 2.9, 26.63], [0.22, 3.87, 26.77], [-2.43, 3.81, 43.59], [-3.92, 3.41, 43.16], [-5.09, 4.48, 43.03], [-4.17, 1.93, 42.43], [-5.76, 1.3, 42.18], [-5.24, 5.7, 41.91], [-1.47, 1.99, 41.61], [-2.21, 4.58, 40.97], [-6.9, 3.71, 40.51], [-5.63, 4.88, 40.44], [-3.42, 5.86, 38.96], [-5.06, 5.38, 38.9], [-3.55, 1.92, 38.35], [-5.18, 4.03, 37.82], [-6.75, 3.42, 37.49], [-3.86, 3.09, 37.27], [-2.52, 4.13, 36.95], [-3.28, 6.72, 36.39], [-5.55, 1.13, 35.86], [-4.29, 2.3, 35.79], [-2.08, 3.24, 34.32], [-3.72, 2.78, 34.25], [-4.62, 4.02, 33.7], [-3.85, 1.43, 33.17], [-5.42, 0.81, 32.84], [-4.93, 5.2, 32.62], [-3.59, 6.23, 32.3], [-1.95, 4.11, 31.74], [-6.61, 3.24, 31.23], [-5.35, 4.41, 31.15], [-3.14, 5.45, 29.62], [-4.8, 5.0, 29.62], [-3.15, 1.62, 29.31], [-4.93, 3.64, 28.57], [-6.47, 2.98, 28.28], [-3.57, 2.66, 28.12], [-2.37, 3.79, 27.53], [-3.05, 6.42, 26.88], [-5.28, 1.04, 26.46], [-3.86, 1.85, 26.7], [-6.63, 1.46, 43.59], [-8.12, 1.06, 43.16], [-9.3, 2.13, 43.03], [-6.58, 6.63, 42.43], [-8.16, 6.0, 42.18], [-9.44, 3.35, 41.91], [-3.87, 6.69, 41.61], [-6.41, 2.22, 40.97], [-0.29, 1.35, 40.51], [-9.84, 2.53, 40.44], [-7.62, 3.5, 38.96], [-9.26, 3.03, 38.9], [-5.95, 6.63, 38.35], [-9.38, 1.68, 37.82], [-0.14, 1.06, 37.49], [-8.06, 0.74, 37.27], [-6.72, 1.77, 36.95], [-7.48, 4.36, 36.39], [-7.95, 5.83, 35.86], [-6.7, 7.0, 35.79], [-6.28, 0.89, 34.32], [-7.93, 0.43, 34.25], [-8.82, 1.67, 33.7], [-6.25, 6.13, 33.17], [-7.82, 5.52, 32.84], [-9.13, 2.84, 32.62], [-7.8, 3.87, 32.3], [-6.15, 1.76, 31.74], [-0.0, 0.87, 31.21], [-9.57, 2.05, 31.14], [-7.36, 3.02, 29.7], [-9.03, 2.62, 29.61], [-5.68, 6.29, 29.19], [-9.15, 1.28, 28.47], [-10.66, 0.5, 28.17], [-7.79, 0.3, 27.98], [-6.49, 1.39, 27.64], [-7.23, 3.81, 27.06], [-7.43, 5.32, 26.37], [-6.33, 6.54, 26.57]], "largest_force_eV_per_A": 0.061}, "run_times": ["structure search with the learned potential PET-MAD and D3 (225 atoms): 665 s on 16 vCPUs (AMD EPYC).", "r²SCAN+rVV10 potentials and edges of a bulk crystal in our DFT code, 2 runs (5 to 10 atoms): 6 to 12 s each on 16 vCPUs (AMD EPYC).", "HSE06 band edges of a bulk crystal in our DFT code, 2 runs (5 to 10 atoms): 7 to 9 s each on 16 vCPUs (AMD EPYC, Intel Xeon).", "r²SCAN+rVV10 relaxation of a slab in our DFT code, 3 runs (105 to 225 atoms): 48 to 256 s each on 16 vCPUs (AMD EPYC).", "r²SCAN+rVV10 single point of a slab in our DFT code, 3 runs (105 to 225 atoms): 53 to 176 s each on 16 vCPUs (AMD EPYC, Intel Xeon)."]}